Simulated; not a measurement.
{"formula": "SrAgSn2", "space_group": "Cmcm", "property": "Bader charges", "method": {"name": "r²SCAN, with Bader's analysis of the density", "program": "our DFT code", "known_error": "In our tests on over 100 crystals, our DFT code's and VASP's mean charges of an element differed by 0.01 e in the median, and by about 0.3 e at most, in perchlorates, where our DFT code's match a calculation with all the electrons."}, "notes": ["Sites are numbered by element in the order of the structure's list, and are given only where an element's atoms differ by 0.05 e or more.", "A Bader charge is not an oxidation state: in a salt it's usually smaller, and in an alloy it also counts how the atoms share the space.", "Our own script averages the atoms' charges, and gives any maximum of the density on a bond between two like atoms of a non-metal or metalloid to those atoms.", "Electrons between the atoms, as in an electride, count as an atom's unless the density has a maximum there.", "The values leave out spin–orbit coupling."], "values": {"mean_charges_e": {"Sr": 1.42, "Ag": -0.59, "Sn": -0.41}, "charges_of_unlike_sites_e": {"Sn1": -0.69, "Sn2": -0.13}, "mean_basin_volumes_Å3": {"Sr": 21.3, "Ag": 25.1, "Sn": 32.6}}, "structure": {"cell": {"a": 4.721, "b": 20.673, "c": 4.575}, "sites": [["Sr", "4c", 0, 0.1048, 0.25], ["Ag", "4c", 0, 0.3303, 0.25], ["Sn", "4c", 0, 0.4605, 0.25], ["Sn", "4c", 0, 0.7515, 0.25]], "relaxed_in": "r²SCAN", "starting_structure": "a guess, made by putting other elements into another crystal's structure, and relaxing or resizing it with learned potentials"}, "ground_state": {"method": "r²SCAN", "program": "our DFT code", "energy_above_hull_meV_per_atom": 5, "magnetic_order": "none"}, "run_times": {"this_property": ["Our DFT code, r²SCAN single point with Bader charges (8 atoms, 432 k-points): 24 s on 4 vCPUs (AMD EPYC)."]}}